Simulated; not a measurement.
{"material": "F-43m AlP(110) on C2/c Ta₂O₅(100)", "family": "junctions of semiconductors and insulators", "design": {"substrate": "Ta2O5", "film": "AlP", "fit": 1}, "method": "One abrupt interface between two stoichiometric slabs in vacuum, at 0 K, with the film strained to the substrate. Indices are on the axes of each space group's standard setting. Each crystal was relaxed beforehand in r²SCAN+rVV10 in VASP. The learned potential PET-MAD ranked its faces and endings, and with D3 chose the arrangement, and but for magnetic metals and some other magnets set the film's thinning and inner displacements and each slab's far face, which DFT holds as they are. r²SCAN+rVV10 in our DFT code (PAW, 480 eV, dipole correction) relaxed up to 6 Å on each side of the interface, and the same atoms of each slab alone, for up to three pairs of endings. The values are those of the pair with the highest work of separation less the cost of its two cuts, which is the potential's less what the bare slabs gain in DFT. Band edges are those of the unstrained bulk crystals in HSE06, plus any spin–orbit shift from r²SCAN in VASP, lined up by the atoms' potentials in each slab's middle, and followed to the interface along any field there.", "check_against_measurements": {"summary": "The valence offsets were compared with published measurements on 103 pairs, whatever face was measured, and the conduction offsets on 40, many of them derived from measured gaps. They were 0.91 and 0.93 eV off (root mean square). Half of the valence offsets were within 0.38 eV, but 19 missed by over 1 eV, and the worst by 3.9 eV. Sorted afterwards, those with a face that is said to be made neutral by a partly filled plane, or with a warning of a field, did no better than predicting no change, and those with a gap of over 6 eV were about 1.2 eV off. The work and the dipole are unchecked. About a fifth of the library was added after this comparison: most of its magnets, ordered alloys and semimetals, every crystal of over 24 atoms, and those with Pr, Nd or a noble gas.", "properties": {"valence offset": {"bar": "missed, with a mean error in a change of 0.92 eV, against a bar of 0.35 and 1.76 for predicting no change", "least_change_taken_as_resolved": "0.95 eV"}, "conduction offset": {"bar": "missed, with a mean error in a change of 0.70 eV, against a bar of 0.35 and 1.42 for predicting no change", "least_change_taken_as_resolved": "0.95 eV"}}}, "known_limit": "Our DFT code often warns that a k-mesh, which is shifted off Γ, lacks the crystal's symmetry. For 107 bulk crystals with that warning, the HSE06 gaps were within 0.1 eV of VASP's. Its effect on the slabs is untested.", "warnings": ["This is the B form of Ta₂O₅, which is made under pressure, and not the form of usual films.", "Nothing tests how far the two crystals would react in time, or whether this interface could be grown. Other faces, endings or oxygen contents can give very different values."], "caution": "Some of these results are doubtful; see the notes after them.", "substrate": {"formula": "Ta2O5", "space_group": "C2/c", "lattice_lengths_A": [12.798, 4.838, 5.511], "face": "(100)", "cells_in_the_ending": 1, "outer_planes_before_relaxing": "O₂, Ta₂ at 0.8 Å, O₂ at 1.2 Å, O₂ at 2.5 Å", "on_the_relaxed_bare_face": "each element's outermost atom lies at a depth of 0.0 Å for O and 0.9 Å for Ta", "hse06_gap_eV": 4.69, "r2scan_rvv10_gap_without_spin_orbit_coupling_eV": 3.68, "spin_orbit_coupling_included": true, "bare_ionisation_energy_eV": 8.82, "bare_electron_affinity_eV": 4.14}, "film": {"formula": "AlP", "space_group": "F-43m", "lattice_lengths_A": [5.464, 5.464, 5.464], "face": "(110)", "cells_in_the_ending": 1, "outer_planes_before_relaxing": "AlP, AlP at 1.9 Å", "on_the_relaxed_bare_face": "each element's outermost atom lies at a depth of 0.0 Å for P and 0.6 Å for Al", "note": "The lattice lengths are the unstrained crystal's, and the bare levels the strained film's.", "hse06_gap_eV": 2.27, "r2scan_rvv10_gap_without_spin_orbit_coupling_eV": 1.86, "spin_orbit_coupling_included": false, "bare_ionisation_energy_eV": 6.32, "bare_electron_affinity_eV": 4.05}, "fit": "5 cells of AlP(110) on 4 of Ta₂O₅(100), with [001] along [001], in 106.6 Å² and 268 atoms; the film is strained by +0.9% and +0.2% in the plane and −0.2% along its normal", "values": {"valence_offset_eV": 2.3, "conduction_offset_eV": -0.12, "work_of_separation_J_per_m2": 0.69, "shortest_distance_across_A": 1.74, "interface_dipole_eV": -0.21, "alignment": "between types I and II, as the two conduction edges are nearly level"}, "standard_errors": {}, "definitions": {"valence_offset_eV": "The film's valence edge less the substrate's.", "conduction_offset_eV": "The film's conduction edge less the substrate's.", "work_of_separation_J_per_m2": "The energy to part the interface into two relaxed slabs, with the film still strained.", "shortest_distance_across_A": "The shortest distance between an atom of the substrate and one of the film.", "interface_dipole_eV": "How far joining raises the film's levels against the substrate's, from where a common vacuum level puts them."}, "search": ["the learned potential PET-MAD, with D3's dispersion, relaxed 32 placings, and has a work of separation of 0.96 J/m² for this one", "Ta₂O₅ ends, before relaxing and in one cell of its face, in O₂, Ta₂ at 0.8 Å, O₂ at 1.2 Å, O₂ at 2.5 Å", "AlP ends, before relaxing and in one cell of its face, in AlP, AlP at 1.9 Å"], "other_endings": [], "bonding": "shortest distance across 1.74 Å (P–O, the film's atom first); contacts within 1.17 times their covalent radii and 0.7 Å of both atoms' shortest: P–O 0.9 per nm² at 1.74 Å, Al–O 4.7 per nm² at 1.81–1.85 Å, P–Ta 3.8 per nm² at 2.58–2.95 Å", "structure": {"cell_A": [[0.0, 5.511, 0.0], [-19.351, 0.0, 0.0], [0.0, 0.0, 50.4]], "symbols": "O O Ta Ta O O O O O O Ta Ta O O O O Ta Ta O O O O O O Ta Ta O O O O Ta Ta O O O O O O Ta Ta O O O O Ta Ta O O O O O O Ta Ta O O O O Ta Ta O O O O O O Ta Ta O O O O Ta Ta O O O O O O Ta Ta O O O O Ta Ta O O O O O O Ta Ta O O O O Ta Ta O O O O O O Ta Ta O O O O Ta Ta O O O O O O Ta Ta O O O O Ta Ta O O O O O O Ta Ta O O O O Ta Ta O O O O O O Ta Ta O O O O Ta Ta O O O O O O Ta Ta O O Al P Al P Al P Al P Al P Al P Al P Al P Al P Al P Al P Al P Al P Al P Al P Al P Al P Al P Al P Al P Al P Al P Al P Al P Al P Al P Al P Al P Al P Al P Al P Al P Al P Al P Al P Al P Al P Al P Al P Al P Al P Al P Al P Al P Al P Al P Al P Al P Al P Al P", "substrate_atoms": 168, "positions_from_the_learned_potential_A": [[-14.38, 5.14, 6.83], [-9.82, 2.39, 6.83], [-13.44, 3.65, 7.64], [-10.76, 0.89, 7.64], [-12.24, 2.12, 7.64], [-11.96, 4.88, 7.64], [-10.17, 0.99, 9.43], [-14.02, 3.74, 9.43], [-11.81, 2.86, 10.77], [-12.37, 0.11, 10.77], [-10.87, 1.34, 11.17], [-13.32, 4.09, 11.17], [-10.02, 5.05, 11.98], [-14.17, 2.29, 11.98], [-11.75, 1.22, 13.08], [-12.44, 3.98, 13.08], [-10.91, 4.94, 13.9], [-13.28, 2.19, 13.9], [-9.95, 3.41, 14.29], [-14.24, 0.66, 14.29], [-12.55, 2.55, 15.63], [-11.63, 5.3, 15.63], [-14.24, 4.44, 16.98], [-9.95, 1.68, 16.98], [-13.28, 2.91, 17.36], [-10.91, 0.15, 17.36], [-12.44, 1.12, 18.18], [-11.75, 3.88, 18.18], [-14.18, 2.8, 19.27], [-10.03, 0.02, 19.28], [-13.3, 0.96, 19.98], [-10.87, 3.73, 20.11], [-12.38, 4.97, 20.49], [-11.85, 2.22, 20.49], [-10.19, 4.11, 21.85], [-14.23, 1.43, 21.63], [-11.84, 0.6, 23.11], [-12.4, 3.24, 23.12], [-11.04, 4.47, 23.56], [-13.43, 1.65, 23.26], [-10.0, 2.69, 24.4], [-14.1, 0.11, 24.21], [-9.54, 5.14, 6.83], [-4.99, 2.39, 6.83], [-8.6, 3.65, 7.64], [-5.92, 0.89, 7.64], [-7.41, 2.12, 7.64], [-7.12, 4.88, 7.64], [-5.33, 0.99, 9.43], [-9.18, 3.74, 9.43], [-6.98, 2.86, 10.77], [-7.54, 0.11, 10.77], [-6.03, 1.34, 11.17], [-8.48, 4.09, 11.17], [-5.19, 5.05, 11.98], [-9.33, 2.29, 11.98], [-6.91, 1.22, 13.08], [-7.6, 3.98, 13.08], [-6.07, 4.94, 13.9], [-8.44, 2.19, 13.9], [-5.11, 3.41, 14.29], [-9.4, 0.66, 14.29], [-7.72, 2.55, 15.63], [-6.8, 5.3, 15.63], [-9.4, 4.44, 16.98], [-5.11, 1.68, 16.98], [-8.44, 2.91, 17.36], [-6.07, 0.15, 17.36], [-7.6, 1.12, 18.18], [-6.91, 3.88, 18.18], [-9.33, 2.8, 19.29], [-5.19, 0.06, 19.36], [-8.47, 0.97, 19.99], [-6.04, 3.76, 20.15], [-7.56, 4.98, 20.52], [-7.0, 2.23, 20.53], [-5.45, 4.11, 22.0], [-9.41, 1.36, 21.66], [-7.14, 0.49, 23.34], [-7.7, 3.12, 23.21], [-6.4, 4.32, 23.65], [-8.82, 1.52, 23.37], [-5.37, 2.49, 24.62], [-9.54, 0.02, 24.24], [-4.7, 5.14, 6.83], [-0.15, 2.39, 6.83], [-3.76, 3.65, 7.64], [-1.08, 0.89, 7.64], [-2.57, 2.12, 7.64], [-2.28, 4.88, 7.64], [-0.5, 0.99, 9.43], [-4.35, 3.74, 9.43], [-2.14, 2.86, 10.77], [-2.7, 0.11, 10.77], [-1.19, 1.34, 11.17], [-3.64, 4.09, 11.17], [-0.35, 5.05, 11.98], [-4.49, 2.29, 11.98], [-2.07, 1.22, 13.08], [-2.77, 3.98, 13.08], [-1.23, 4.94, 13.9], [-3.61, 2.19, 13.9], [-0.27, 3.41, 14.29], [-4.56, 0.66, 14.29], [-2.88, 2.55, 15.63], [-1.96, 5.3, 15.63], [-4.56, 4.44, 16.98], [-0.27, 1.68, 16.98], [-3.61, 2.91, 17.36], [-1.23, 0.15, 17.36], [-2.77, 1.12, 18.18], [-2.07, 3.88, 18.18], [-4.51, 2.8, 19.36], [-0.36, 0.02, 19.32], [-3.62, 1.01, 20.09], [-1.17, 3.75, 20.16], [-2.69, 5.0, 20.53], [-2.16, 2.24, 20.48], [-0.7, 3.93, 22.05], [-4.18, 1.41, 22.05], [-2.43, 0.03, 23.78], [-2.6, 2.64, 24.51], [-0.9, 4.44, 23.9], [-3.87, 1.36, 23.85], [-18.99, 2.73, 24.6], [-4.83, 5.28, 24.79], [-19.21, 5.14, 6.83], [-14.66, 2.39, 6.83], [-18.28, 3.65, 7.64], [-15.6, 0.89, 7.64], [-17.08, 2.12, 7.64], [-16.8, 4.88, 7.64], [-15.01, 0.99, 9.43], [-18.86, 3.74, 9.43], [-16.65, 2.86, 10.77], [-17.21, 0.11, 10.77], [-15.71, 1.34, 11.17], [-18.16, 4.09, 11.17], [-14.86, 5.05, 11.98], [-19.0, 2.29, 11.98], [-16.58, 1.22, 13.08], [-17.28, 3.98, 13.08], [-15.74, 4.94, 13.9], [-18.12, 2.19, 13.9], [-14.79, 3.41, 14.29], [-19.08, 0.66, 14.29], [-17.39, 2.55, 15.63], [-16.47, 5.3, 15.63], [-19.08, 4.44, 16.98], [-14.79, 1.68, 16.98], [-18.12, 2.91, 17.36], [-15.74, 0.15, 17.36], [-17.28, 1.12, 18.18], [-16.58, 3.88, 18.18], [-19.02, 2.82, 19.3], [-14.88, 0.03, 19.28], [-18.12, 0.96, 19.98], [-15.68, 3.74, 20.12], [-17.22, 4.97, 20.53], [-16.67, 2.22, 20.52], [-14.91, 4.17, 21.82], [-18.97, 1.48, 21.65], [-16.52, 0.63, 23.28], [-17.02, 3.35, 23.14], [-15.54, 4.53, 23.62], [-18.0, 1.76, 23.2], [-14.53, 2.78, 24.44], [-18.97, 0.17, 23.94], [-0.5, 0.7, 42.96], [-17.91, 1.81, 43.57], [-17.91, 3.05, 41.56], [-0.49, 4.42, 41.47], [-0.49, 0.31, 39.54], [-17.91, 1.69, 39.58], [-17.91, 3.05, 37.64], [-0.49, 4.43, 37.64], [-0.49, 0.3, 35.71], [-17.91, 1.67, 35.71], [-17.91, 3.05, 33.78], [-0.49, 4.43, 33.78], [-0.49, 0.3, 31.86], [-17.91, 1.67, 31.86], [-17.88, 3.08, 29.95], [-0.48, 4.44, 29.99], [-0.57, 0.45, 28.21], [-17.97, 1.7, 28.02], [-18.24, 3.22, 26.23], [-0.72, 4.56, 26.43], [-4.37, 0.7, 42.96], [-2.43, 1.81, 43.57], [-2.43, 3.05, 41.56], [-4.36, 4.42, 41.47], [-4.36, 0.31, 39.54], [-2.43, 1.69, 39.58], [-2.43, 3.05, 37.64], [-4.36, 4.43, 37.64], [-4.36, 0.3, 35.71], [-2.43, 1.67, 35.71], [-2.43, 3.05, 33.78], [-4.36, 4.43, 33.78], [-4.36, 0.3, 31.86], [-2.43, 1.67, 31.86], [-2.41, 3.11, 30.02], [-4.37, 4.39, 29.99], [-4.34, 0.39, 28.24], [-2.5, 1.77, 28.1], [-2.51, 3.18, 26.25], [-4.37, 4.58, 26.34], [-8.24, 0.7, 42.96], [-6.3, 1.81, 43.57], [-6.3, 3.05, 41.56], [-8.23, 4.42, 41.47], [-8.23, 0.31, 39.54], [-6.3, 1.69, 39.58], [-6.3, 3.05, 37.64], [-8.23, 4.43, 37.64], [-8.23, 0.3, 35.71], [-6.3, 1.67, 35.71], [-6.3, 3.05, 33.78], [-8.23, 4.43, 33.78], [-8.23, 0.3, 31.86], [-6.3, 1.67, 31.86], [-6.34, 3.07, 29.99], [-8.26, 4.41, 29.94], [-8.12, 0.15, 27.93], [-6.28, 1.59, 28.16], [-6.0, 2.9, 26.32], [-7.82, 4.25, 26.06], [-12.11, 0.7, 42.96], [-10.17, 1.81, 43.57], [-10.17, 3.05, 41.56], [-12.1, 4.42, 41.47], [-12.1, 0.31, 39.54], [-10.17, 1.69, 39.58], [-10.17, 3.05, 37.64], [-12.1, 4.43, 37.64], [-12.1, 0.3, 35.71], [-10.17, 1.67, 35.71], [-10.17, 3.05, 33.78], [-12.1, 4.43, 33.78], [-12.1, 0.3, 31.86], [-10.17, 1.67, 31.86], [-10.17, 2.99, 29.87], [-12.09, 4.42, 29.88], [-12.05, 0.27, 27.89], [-10.05, 1.56, 27.92], [-9.95, 3.13, 26.17], [-11.99, 4.33, 26.05], [-15.98, 0.7, 42.96], [-14.04, 1.81, 43.57], [-14.04, 3.05, 41.56], [-15.97, 4.42, 41.47], [-15.97, 0.31, 39.54], [-14.04, 1.69, 39.58], [-14.04, 3.05, 37.64], [-15.97, 4.43, 37.64], [-15.97, 0.3, 35.71], [-14.04, 1.67, 35.71], [-14.04, 3.05, 33.78], [-15.97, 4.43, 33.78], [-15.97, 0.3, 31.86], [-14.04, 1.67, 31.86], [-14.02, 3.03, 29.88], [-15.96, 4.45, 29.91], [-16.04, 0.34, 27.97], [-14.04, 1.63, 27.92], [-14.15, 3.23, 26.18], [-16.21, 4.41, 26.14]], "relaxed_positions_A": [[-14.38, 5.14, 6.83], [-9.82, 2.39, 6.83], [-13.44, 3.65, 7.64], [-10.76, 0.89, 7.64], [-12.24, 2.12, 7.64], [-11.96, 4.88, 7.64], [-10.17, 0.99, 9.43], [-14.02, 3.74, 9.43], [-11.81, 2.86, 10.77], [-12.37, 0.11, 10.77], [-10.87, 1.34, 11.17], [-13.32, 4.09, 11.17], [-10.02, 5.05, 11.98], [-14.17, 2.29, 11.98], [-11.75, 1.22, 13.08], [-12.44, 3.98, 13.08], [-10.91, 4.94, 13.9], [-13.28, 2.19, 13.9], [-9.95, 3.41, 14.29], [-14.24, 0.66, 14.29], [-12.55, 2.55, 15.63], [-11.63, 5.3, 15.63], [-14.24, 4.44, 16.98], [-9.95, 1.68, 16.98], [-13.28, 2.91, 17.36], [-10.91, 0.15, 17.36], [-12.44, 1.12, 18.18], [-11.75, 3.88, 18.18], [-14.18, 2.82, 19.26], [-10.03, 0.04, 19.27], [-13.31, 1.0, 20.01], [-10.86, 3.77, 20.11], [-12.37, 5.01, 20.48], [-11.85, 2.26, 20.49], [-10.17, 4.09, 21.85], [-14.22, 1.42, 21.67], [-11.88, 0.51, 23.14], [-12.34, 3.16, 23.21], [-10.98, 4.45, 23.57], [-13.43, 1.62, 23.32], [-9.95, 2.68, 24.46], [-14.12, 0.11, 24.29], [-9.54, 5.14, 6.83], [-4.99, 2.39, 6.83], [-8.6, 3.65, 7.64], [-5.92, 0.89, 7.64], [-7.41, 2.12, 7.64], [-7.12, 4.88, 7.64], [-5.33, 0.99, 9.43], [-9.18, 3.74, 9.43], [-6.98, 2.86, 10.77], [-7.54, 0.11, 10.77], [-6.03, 1.34, 11.17], [-8.48, 4.09, 11.17], [-5.19, 5.05, 11.98], [-9.33, 2.29, 11.98], [-6.91, 1.22, 13.08], [-7.6, 3.98, 13.08], [-6.07, 4.94, 13.9], [-8.44, 2.19, 13.9], [-5.11, 3.41, 14.29], [-9.4, 0.66, 14.29], [-7.72, 2.55, 15.63], [-6.8, 5.3, 15.63], [-9.4, 4.44, 16.98], [-5.11, 1.68, 16.98], [-8.44, 2.91, 17.36], [-6.07, 0.15, 17.36], [-7.6, 1.12, 18.18], [-6.91, 3.88, 18.18], [-9.34, 2.81, 19.28], [-5.2, 0.07, 19.34], [-8.46, 1.01, 20.03], [-6.01, 3.78, 20.15], [-7.55, 5.0, 20.51], [-7.01, 2.25, 20.52], [-5.42, 4.11, 21.98], [-9.36, 1.33, 21.72], [-7.09, 0.47, 23.44], [-7.67, 3.13, 23.23], [-6.3, 4.26, 23.67], [-8.74, 1.5, 23.43], [-5.41, 2.55, 24.68], [-9.56, 0.02, 24.29], [-4.7, 5.14, 6.83], [-0.15, 2.39, 6.83], [-3.76, 3.65, 7.64], [-1.08, 0.89, 7.64], [-2.57, 2.12, 7.64], [-2.28, 4.88, 7.64], [-0.5, 0.99, 9.43], [-4.35, 3.74, 9.43], [-2.14, 2.86, 10.77], [-2.7, 0.11, 10.77], [-1.19, 1.34, 11.17], [-3.64, 4.09, 11.17], [-0.35, 5.05, 11.98], [-4.49, 2.29, 11.98], [-2.07, 1.22, 13.08], [-2.77, 3.98, 13.08], [-1.23, 4.94, 13.9], [-3.61, 2.19, 13.9], [-0.27, 3.41, 14.29], [-4.56, 0.66, 14.29], [-2.88, 2.55, 15.63], [-1.96, 5.3, 15.63], [-4.56, 4.44, 16.98], [-0.27, 1.68, 16.98], [-3.61, 2.91, 17.36], [-1.23, 0.15, 17.36], [-2.77, 1.12, 18.18], [-2.07, 3.88, 18.18], [-4.52, 2.82, 19.3], [-0.35, 0.03, 19.3], [-3.66, 1.06, 20.15], [-1.2, 3.8, 20.18], [-2.69, 5.02, 20.51], [-2.18, 2.26, 20.48], [-0.7, 3.96, 22.04], [-4.18, 1.34, 22.06], [-2.43, 0.03, 23.77], [-2.58, 2.66, 24.54], [-0.9, 4.42, 23.92], [-3.84, 1.35, 23.89], [-19.01, 2.72, 24.64], [-4.81, 5.32, 24.87], [-19.21, 5.14, 6.83], [-14.66, 2.39, 6.83], [-18.28, 3.65, 7.64], [-15.6, 0.89, 7.64], [-17.08, 2.12, 7.64], [-16.8, 4.88, 7.64], [-15.01, 0.99, 9.43], [-18.86, 3.74, 9.43], [-16.65, 2.86, 10.77], [-17.21, 0.11, 10.77], [-15.71, 1.34, 11.17], [-18.16, 4.09, 11.17], [-14.86, 5.05, 11.98], [-19.0, 2.29, 11.98], [-16.58, 1.22, 13.08], [-17.28, 3.98, 13.08], [-15.74, 4.94, 13.9], [-18.12, 2.19, 13.9], [-14.79, 3.41, 14.29], [-19.08, 0.66, 14.29], [-17.39, 2.55, 15.63], [-16.47, 5.3, 15.63], [-19.08, 4.44, 16.98], [-14.79, 1.68, 16.98], [-18.12, 2.91, 17.36], [-15.74, 0.15, 17.36], [-17.28, 1.12, 18.18], [-16.58, 3.88, 18.18], [-19.0, 2.83, 19.28], [-14.87, 0.05, 19.26], [-18.15, 1.02, 20.0], [-15.69, 3.78, 20.14], [-17.2, 5.02, 20.52], [-16.67, 2.26, 20.52], [-14.91, 4.15, 21.84], [-18.98, 1.48, 21.68], [-16.53, 0.61, 23.29], [-17.01, 3.33, 23.21], [-15.55, 4.53, 23.64], [-18.03, 1.74, 23.25], [-14.53, 2.78, 24.48], [-18.96, 0.16, 24.0], [-0.5, 0.71, 43.05], [-17.92, 1.82, 43.66], [-17.91, 3.06, 41.65], [-0.5, 4.44, 41.56], [-0.49, 0.32, 39.63], [-17.91, 1.71, 39.66], [-17.91, 3.06, 37.72], [-0.5, 4.44, 37.72], [-0.5, 0.31, 35.8], [-17.91, 1.68, 35.8], [-17.91, 3.06, 33.87], [-0.5, 4.44, 33.87], [-0.5, 0.31, 31.94], [-17.91, 1.68, 31.94], [-17.89, 3.09, 30.02], [-0.49, 4.46, 30.07], [-0.57, 0.46, 28.27], [-17.97, 1.72, 28.08], [-18.27, 3.21, 26.27], [-0.75, 4.58, 26.48], [-4.37, 0.71, 43.05], [-2.44, 1.82, 43.66], [-2.43, 3.06, 41.65], [-4.37, 4.44, 41.56], [-4.36, 0.32, 39.63], [-2.43, 1.71, 39.66], [-2.43, 3.06, 37.72], [-4.37, 4.44, 37.72], [-4.37, 0.31, 35.8], [-2.43, 1.68, 35.8], [-2.43, 3.06, 33.87], [-4.37, 4.44, 33.87], [-4.37, 0.31, 31.94], [-2.43, 1.68, 31.94], [-2.42, 3.12, 30.09], [-4.38, 4.4, 30.07], [-4.35, 0.4, 28.31], [-2.5, 1.79, 28.16], [-2.51, 3.19, 26.28], [-4.39, 4.58, 26.4], [-8.24, 0.71, 43.05], [-6.31, 1.82, 43.66], [-6.3, 3.06, 41.65], [-8.24, 4.44, 41.56], [-8.23, 0.32, 39.63], [-6.3, 1.71, 39.66], [-6.3, 3.06, 37.72], [-8.24, 4.44, 37.72], [-8.24, 0.31, 35.8], [-6.3, 1.68, 35.8], [-6.3, 3.06, 33.87], [-8.24, 4.44, 33.87], [-8.24, 0.31, 31.94], [-6.3, 1.68, 31.94], [-6.35, 3.08, 30.06], [-8.27, 4.42, 30.03], [-8.14, 0.15, 28.03], [-6.29, 1.6, 28.23], [-6.05, 2.93, 26.37], [-7.88, 4.28, 26.15], [-12.11, 0.71, 43.05], [-10.18, 1.82, 43.66], [-10.17, 3.06, 41.65], [-12.11, 4.44, 41.56], [-12.1, 0.32, 39.63], [-10.17, 1.71, 39.66], [-10.17, 3.06, 37.72], [-12.11, 4.44, 37.72], [-12.11, 0.31, 35.8], [-10.17, 1.68, 35.8], [-10.17, 3.06, 33.87], [-12.11, 4.44, 33.87], [-12.11, 0.31, 31.94], [-10.17, 1.68, 31.94], [-10.18, 3.0, 29.96], [-12.1, 4.43, 29.96], [-12.06, 0.27, 27.96], [-10.06, 1.57, 28.01], [-9.96, 3.11, 26.21], [-12.0, 4.33, 26.1], [-15.98, 0.71, 43.05], [-14.05, 1.82, 43.66], [-14.04, 3.06, 41.65], [-15.98, 4.44, 41.56], [-15.98, 0.32, 39.63], [-14.04, 1.71, 39.66], [-14.04, 3.06, 37.72], [-15.98, 4.44, 37.72], [-15.98, 0.31, 35.8], [-14.04, 1.68, 35.8], [-14.04, 3.06, 33.87], [-15.98, 4.44, 33.87], [-15.98, 0.31, 31.94], [-14.04, 1.68, 31.94], [-14.03, 3.04, 29.95], [-15.96, 4.46, 29.98], [-16.04, 0.34, 28.03], [-14.04, 1.64, 27.98], [-14.17, 3.22, 26.2], [-16.23, 4.41, 26.19]], "largest_force_eV_per_A": 0.077}, "notes_on_the_results": {"warnings": ["The joined cell has next to no gap in r²SCAN, so the offsets depend on how the states there are filled.", "The joined cell has rearranged, moving an atom of O in Ta₂O₅ by 1.5 Å, and another search could end elsewhere.", "The crystals have begun to react or mix, and the values include that. These atoms have lost at least half of their shortest bonds to their own crystal, and are bonded to the other: 1 O of Ta₂O₅ (from Ta to Al)."]}, "run_times": ["structure search with the learned potential PET-MAD and D3 (268 atoms): 786 s on 16 vCPUs (AMD EPYC).", "r²SCAN+rVV10 potentials and edges of a bulk crystal in our DFT code, 2 runs (2 to 14 atoms): 9 to 12 s each on 16 vCPUs (AMD EPYC, Intel Xeon).", "HSE06 band edges of a bulk crystal in our DFT code, 2 runs (2 to 14 atoms): 4 to 10 s each on 16 vCPUs (AMD EPYC).", "r²SCAN+rVV10 relaxation of a slab in our DFT code, 3 runs (100 to 268 atoms): 64 to 1,759 s each on 16 vCPUs (AMD EPYC).", "r²SCAN+rVV10 single point of a slab in our DFT code, 3 runs (100 to 268 atoms): 52 to 365 s each on 16 vCPUs (AMD EPYC, Intel Xeon)."]}